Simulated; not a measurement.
{"formula": "FrK2Cu3P2", "space_group": "R-3m", "property": "band gap", "method": {"name": "HSE06, without phonons or spin–orbit coupling, but for the values that name the coupling", "program": "dft", "known_error": "In our tests on 80 compounds of Cu or Ag, HSE06 missed the measured gap by 0.35 eV on average, and was usually too narrow."}, "notes": ["The change that spin–orbit coupling makes to the gap is from HSE06 made self-consistent with it.", "Coordinates of k are in the reciprocal axes of the conventional cell.", "The remaining notes are on the crystal's structure and ground state.", "Nearly all the compounds of Fr from which the hull is built are copies of like elements' compounds, so a missing competing phase is likelier than usual."], "structure": {"cell": {"a": 5.756, "c": 20.42}, "sites": [["Fr", "3a", 0, 0, 0], ["K", "6c", 0, 0, 0.4105], ["Cu", "9d", 0.5, 0, 0.5], ["P", "6c", 0, 0, 0.2397]], "relaxed_in": "r²SCAN+rVV10", "starting_structure": "a guess, made by putting other elements into another crystal's structure, with its cell estimated from like compounds, by learned potentials and a fit to DFT's volumes"}, "values": {"band_gap_eV": 1.93, "gap_type": "direct", "valence_top_at": "zone-boundary point k = (0, 0.5, 1)", "conduction_bottom_at": "zone-boundary point k = (0, 0.5, 1)", "least_direct_gap_eV": 1.93, "band_gap_with_spin_orbit_eV": 1.93, "least_direct_gap_with_spin_orbit_eV": 1.93}, "ground_state": {"method": "r²SCAN+rVV10", "program": "dft", "energy_above_hull_meV_per_atom": 0, "band_gap_eV": 1.29, "band_gap_with_spin_orbit_eV": 1.26, "magnetic_order": "none"}, "notes_on_the_results": {"notes": ["The conduction bands are as low at the zone-boundary point k = (0, 0, 1.5), to within 0.01 eV."]}, "run_times": {"this_property": ["HSE06 single point with band energies, 2 runs (8 atoms): 11 s (25 k-points, bands at 2 k-points) and 73 s (108 k-points, bands at 3 k-points) on 16 vCPUs (Intel Xeon).", "HSE06+SOC single point with band energies (8 atoms, 25 k-points, bands at 2 k-points): 4.2 min on 32 vCPUs (Intel Xeon).", "Together these used 2.6 vCPU-hours."]}}